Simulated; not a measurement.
{"material": "amorphous Si₉₂Mg₈ oxynitride with 21% N", "family": "silicate, aluminate and oxynitride glasses", "design": {"Al": 0, "Mg": 8, "Sr": 0, "La": 0, "Y": 0, "Sc": 0, "Ta": 0, "Ti": 0, "nitrogen": 21}, "nominal_atomic_percent": {"Si": 33.61, "Mg": 2.92, "O": 50.14, "N": 13.33}, "method": "One small cell of this glass, which a learned potential quenched from the melt. r²SCAN in the DFT code relaxed the atoms without spin, in a cell whose volume the potential had set, and HSE06 was run on the result. A gap lies between a cell's highest filled and lowest empty levels at Γ, so tail and defect states count. The formation energy is from the elements' crystals and O₂ and N₂ molecules, with no correction. The quench is many orders of magnitude faster than any real melt's, and the glass has no hydrogen or pores, so a deposited film may be denser or lighter. This composition may crystallise, unmix or lose nitrogen when it is really melted.", "check_against_measurements": "None of these values has been checked against measurements.", "atoms_in_the_cell": {"Mg": 3, "N": 10, "O": 38, "Si": 25}, "shows_crystalline_order": false, "formation_energy_ev_per_atom": -2.425, "r2scan_gap_ev": 3.766, "hse06_gap_ev": 4.701, "relaxation": {"converged": true, "steps": 9, "energy_change_ev": -0.165, "largest_force_left_ev_per_angstrom": 0.034}, "structure_from_the_learned_potential": {"cubic_cell_side_angstrom": 10.066, "positions_angstrom": {"Mg": [[1.358, 8.189, 9.356], [8.78, 8.171, 1.231], [6.808, 7.527, 4.96]], "N": [[1.648, 6.812, 0.71], [3.901, 4.356, 3.8], [7.427, 4.782, 7.263], [2.668, 3.969, 6.58], [6.989, 8.705, 2.133], [9.427, 4.845, 0.682], [6.407, 2.122, 7.77], [8.386, 6.21, 5.044], [7.093, 1.188, 3.75], [4.656, 2.386, 5.689]], "O": [[6.005, 6.194, 9.063], [0.299, 8.681, 7.254], [2.84, 8.231, 6.524], [4.678, 7.562, 1.111], [3.139, 6.686, 2.837], [7.978, 9.914, 7.638], [5.61, 6.739, 3.489], [5.936, 0.084, 5.893], [4.164, 0.561, 0.781], [1.206, 6.28, 7.263], [7.102, 6.152, 1.417], [1.096, 4.073, 8.783], [0.771, 7.569, 4.894], [4.774, 4.033, 8.277], [3.918, 6.369, 5.386], [3.778, 1.613, 8.343], [5.782, 7.222, 6.708], [8.475, 8.681, 4.231], [8.107, 7.342, 7.818], [8.001, 3.457, 4.945], [9.731, 6.835, 2.579], [1.773, 0.664, 2.271], [3.894, 5.305, 0.458], [0.302, 2.188, 0.672], [4.351, 0.83, 3.462], [6.973, 3.95, 9.917], [8.88, 2.874, 8.738], [9.477, 8.657, 9.599], [3.699, 6.434, 8.134], [7.541, 3.659, 2.379], [9.205, 0.032, 2.12], [5.456, 9.761, 8.546], [3.23, 2.708, 1.778], [2.831, 9.275, 9.098], [2.149, 2.734, 4.161], [1.407, 4.627, 2.369], [9.613, 2.207, 3.2], [9.984, 4.288, 6.359]], "Si": [[0.587, 5.783, 1.547], [6.064, 7.344, 1.95], [8.5, 4.725, 5.857], [8.936, 8.697, 8.087], [4.014, 0.234, 9.225], [3.27, 6.665, 1.198], [6.87, 6.335, 7.726], [4.73, 2.609, 7.462], [4.567, 5.404, 9.062], [10.007, 3.478, 9.759], [0.26, 1.29, 2.043], [3.395, 1.112, 2.102], [7.82, 9.789, 3.092], [5.476, 1.176, 4.671], [8.065, 2.648, 3.559], [1.293, 7.666, 6.424], [7.38, 3.41, 8.394], [3.303, 3.379, 5.198], [4.149, 5.997, 3.864], [7.743, 4.661, 1.108], [9.403, 7.222, 4.199], [4.063, 7.153, 6.757], [2.61, 3.683, 2.897], [1.282, 4.593, 7.21], [6.461, 0.431, 7.473]]}}, "structure_relaxed_by_dft": {"cubic_cell_side_angstrom": 10.066, "positions_angstrom": {"Mg": [[1.34, 8.271, 9.371], [8.802, 8.233, 1.222], [6.843, 7.461, 4.975]], "N": [[1.633, 6.846, 0.701], [3.862, 4.374, 3.808], [7.471, 4.792, 7.285], [2.794, 3.747, 6.681], [7.006, 8.721, 2.116], [9.408, 4.848, 0.669], [6.315, 2.152, 7.741], [8.452, 6.172, 5.06], [7.101, 1.195, 3.734], [4.665, 2.375, 5.626]], "O": [[6.023, 6.224, 9.091], [0.323, 8.572, 7.29], [2.854, 8.213, 6.53], [4.657, 7.623, 1.143], [3.117, 6.691, 2.855], [7.962, 9.921, 7.58], [5.601, 6.777, 3.51], [5.916, 0.083, 5.857], [4.167, 0.585, 0.764], [1.319, 6.158, 7.142], [7.064, 6.154, 1.436], [1.099, 4.027, 8.789], [0.803, 7.565, 4.874], [4.822, 4.05, 8.341], [3.922, 6.317, 5.42], [3.714, 1.609, 8.331], [5.798, 7.214, 6.715], [8.459, 8.655, 4.248], [8.117, 7.348, 7.872], [8.017, 3.435, 4.976], [9.718, 6.854, 2.568], [1.774, 0.678, 2.231], [3.897, 5.353, 0.494], [0.267, 2.187, 0.658], [4.354, 0.841, 3.424], [6.946, 3.943, 9.946], [8.829, 2.884, 8.722], [9.47, 8.758, 9.591], [3.72, 6.424, 8.159], [7.541, 3.694, 2.415], [9.225, 0.024, 2.142], [5.443, 9.774, 8.515], [3.199, 2.736, 1.753], [2.868, 9.25, 9.119], [2.13, 2.745, 4.149], [1.396, 4.661, 2.37], [9.611, 2.236, 3.18], [10.058, 4.194, 6.336]], "Si": [[0.573, 5.797, 1.528], [6.055, 7.375, 1.96], [8.56, 4.684, 5.889], [8.931, 8.724, 8.073], [4.013, 0.252, 9.207], [3.252, 6.714, 1.221], [6.888, 6.332, 7.746], [4.524, 2.699, 7.418], [4.594, 5.425, 9.107], [9.966, 3.467, 9.733], [0.261, 1.31, 2.041], [3.401, 1.146, 2.067], [7.828, 9.795, 3.097], [5.469, 1.179, 4.647], [8.072, 2.663, 3.57], [1.326, 7.599, 6.41], [7.298, 3.395, 8.406], [3.318, 3.329, 5.156], [4.145, 6.008, 3.88], [7.714, 4.669, 1.12], [9.423, 7.22, 4.204], [4.076, 7.14, 6.776], [2.587, 3.701, 2.887], [1.353, 4.473, 7.211], [6.434, 0.476, 7.449]]}}, "run_times": ["a learned potential's quench at 7 K/ps in LAMMPS, 4 melts to a run, 4 runs (398 to 402 atoms): 4,568 to 5,659 s each on 4 vCPUs (AMD EPYC).", "a learned potential's quench of 6 small cells in LAMMPS (77 atoms): 250 s on 4 vCPUs (AMD EPYC).", "r²SCAN relaxation, 6 runs (76 to 82 atoms): 13 to 81 s each on 16 vCPUs (AMD EPYC, Intel Xeon).", "r²SCAN single point, 6 runs (76 to 82 atoms): 5 to 17 s each on 16 vCPUs (AMD EPYC, Intel Xeon).", "HSE06 single point, 6 runs (76 to 82 atoms): 21 to 45 s each on 16 vCPUs (AMD EPYC, Intel Xeon)."]}